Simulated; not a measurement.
{"formula": "Rb2IrH7", "space_group": "C2/c", "property": "Bader charges", "method": {"name": "r²SCAN, with Bader's analysis of the density", "program": "our DFT code", "known_error": "In our tests on over 100 crystals, our DFT code's and VASP's mean charges of an element differed by 0.01 e in the median, and by about 0.3 e at most, in perchlorates, where our DFT code's match a calculation with all the electrons."}, "notes": ["Sites are numbered by element in the order of the structure's list, and are given only where an element's atoms differ by 0.05 e or more.", "A Bader charge is not an oxidation state: in a salt it's usually smaller, and in an alloy it also counts how the atoms share the space.", "Our own script averages the atoms' charges, and gives any maximum of the density on a bond between two like atoms of a non-metal or metalloid to those atoms.", "The values leave out spin–orbit coupling.", "The remaining notes are on the crystal's structure and ground state.", "The gap in r²SCAN is typically 20 to 30% too narrow, by our tests.", "With spin–orbit coupling a gap in r²SCAN is usually too narrow, so it needn't be nearer the real one than the gap without."], "values": {"mean_charges_e": {"Rb": 0.84, "Ir": 0.29, "H": -0.28}, "charges_of_unlike_sites_e": {"H1": -0.21, "H2": -0.28, "H3": -0.24, "H4": -0.36}, "mean_basin_volumes_Å3": {"Rb": 29.6, "Ir": 20.1, "H": 10.0}}, "structure": {"cell": {"a": 13.287, "b": 5.369, "c": 10.634, "beta": 127.02}, "sites": [["Rb", "8f", 0.1575, 0.0005, 0.0531], ["Ir", "4e", 0, 0.4964, 0.25], ["H", "4e", 0, 0.7969, 0.25], ["H", "8f", 0.0604, 0.2534, 0.2239], ["H", "8f", 0.0788, 0.4002, 0.6887], ["H", "8f", 0.1259, 0.4971, 0.4386]], "relaxed_in": "r²SCAN", "starting_structure": "a guess, made by putting other elements into another crystal's structure, and relaxing or resizing it with learned potentials"}, "ground_state": {"method": "r²SCAN", "program": "our DFT code", "energy_above_hull_meV_per_atom": 8, "magnetic_order": "none"}, "notes_on_the_results": {"notes": ["The remaining notes are on the crystal's structure and ground state.", "The crystal lies 8 meV per atom above another structure of this formula, one from our own calculations in space group P2_1."]}, "run_times": {"this_property": ["Our DFT code, r²SCAN single point with Bader charges (20 atoms, 160 k-points): 8 s on 16 vCPUs (Intel Xeon)."]}}